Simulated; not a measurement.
{"formula": "La2Ir3Sn", "space_group": "R-3m", "property": "Bader charges", "method": {"name": "r²SCAN, with Bader's analysis of the density", "program": "our DFT code", "known_error": "In our tests on over 100 crystals, our DFT code's and VASP's mean charges of an element differed by 0.01 e in the median, and by about 0.3 e at most, in perchlorates, where our DFT code's match a calculation with all the electrons."}, "notes": ["A Bader charge is not an oxidation state: in a salt it's usually smaller, and in an alloy it also counts how the atoms share the space.", "Our own script averages the atoms' charges, and gives any maximum of the density on a bond between two like atoms of a non-metal or metalloid to those atoms.", "Electrons between the atoms, as in an electride, count as an atom's unless the density has a maximum there.", "The values leave out spin–orbit coupling."], "structure": {"cell": {"a": 5.779, "c": 12.737}, "sites": [["La", "6c", 0, 0, 0.3753], ["Ir", "9d", 0.5, 0, 0.5], ["Sn", "3a", 0, 0, 0]], "relaxed_in": "r²SCAN", "starting_structure": "a guess, made by putting other elements into a known structure and scaling its cell"}, "values": {"mean_charges_e": {"La": 1.44, "Ir": -1.08, "Sn": 0.36}, "mean_basin_volumes_Å3": {"La": 19.8, "Ir": 21.9, "Sn": 17.5}}, "ground_state": {"method": "r²SCAN", "program": "our DFT code", "energy_above_hull_meV_per_atom": 110, "magnetic_order": "none"}, "run_times": {"this_property": ["Our DFT code, r²SCAN single point with Bader charges (6 atoms, 9×9×9 k-mesh): 12 s on 4 vCPUs (AMD EPYC)."]}}